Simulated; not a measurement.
{"material": "P4/nmm ZrSiSe(001) on Fm-3m YN(100)", "family": "metals on semiconductors and insulators", "design": {"substrate": "YN", "film": "ZrSiSe", "fit": 1}, "method": "One abrupt interface between two stoichiometric slabs in vacuum, at 0 K, with the film strained to the substrate. Indices are on the axes of each space group's standard setting. Each crystal was relaxed beforehand in r²SCAN+rVV10 in VASP. The learned potential PET-MAD ranked its faces and endings, and with D3 chose the arrangement, and but for magnetic metals and some other magnets set the film's thinning and inner displacements and each slab's far face, which DFT holds as they are. r²SCAN+rVV10 in our DFT code (PAW, 480 eV, dipole correction) relaxed up to 6 Å on each side of the interface, and the same atoms of each slab alone, for up to three pairs of endings. The values are those of the pair with the highest work of separation less the cost of its two cuts, which is the potential's less what the bare slabs gain in DFT. Band edges are those of the unstrained bulk crystals in HSE06, plus any spin–orbit shift from r²SCAN in VASP, lined up by the atoms' potentials in each slab's middle, and followed to the interface along any field there.", "check_against_measurements": {"summary": "The barriers were compared with published measurements on 249 pairs, whatever face was measured and with a pair's two barriers related by its measured gap, and were 0.45 eV off for electrons and 0.53 for holes (root mean square), with the largest misses on wide gaps. Their differences between two substrates under one metal beat predicting none, though for electrons only narrowly without the gaps of over 5 eV, but those between two metals on one substrate didn't: they were 0.44 eV off against 0.38, though 70% of those measured at 0.2 eV or more had the right sign. The works were compared with those of 62 pairs, mostly from liquid drops on ceramics or glass and then raised by 28% (the median by which the solid metals' calculated surface energies exceed their liquids' measured surface tensions), and were 0.76 J/m² too high on average, most of all on nitrides, SiC and diamond, and their differences were worse than predicting none (1.04 against 0.54 J/m²). The dipole is unchecked. Where two metals' barriers were calculated to differ by 0.65 eV or more, the measured difference was typically a third of that, so a ranking of metals is the calculation's, and may not hold in real contacts. The 25 electron barriers that were calculated at 0.6 eV or less, with 1.5 eV or more for holes, were 0.5 eV too low on average. About a fifth of the library was added after this comparison: most of its magnets, ordered alloys and semimetals, every crystal of over 24 atoms, and those with Pr, Nd or a noble gas. Eleven electron barriers with those metals, seven of them Cr's, were then 0.77 eV off, or 0.43 without Cr on BN, which was 2.2 eV too low. Three more were stopped unfinished.", "properties": {"electron barrier": {"bar": "missed, with an error in a change of substrate of 0.63 eV, against a bar of 0.40 and 1.31 for predicting no change", "least_change_taken_as_resolved": "0.65 eV"}, "hole barrier": {"bar": "missed, with an error in a change of substrate of 0.80 eV, against a bar of 0.40 and 1.71 for predicting no change", "least_change_taken_as_resolved": "0.8 eV"}}, "failed": {"a barrier's change between two metals on one substrate": "an error of 0.44 eV, against a bar of 0.40 and 0.38 for predicting no change", "work of separation": "an error in a change of 1.04 J/m², against a bar of 0.45 and 0.54 for predicting no change"}}, "known_limit": "Against measurements of liquid metals on crystals with a gap, this method's works of separation did worse than predicting no change. They are those of ideal, clean faces, and can be many times the measured ones, above all on diamond, SiC and nitrides. Our DFT code often warns that a k-mesh, which is shifted off Γ, lacks the crystal's symmetry. For 107 bulk crystals with that warning, the HSE06 gaps were within 0.1 eV of VASP's. Its effect on the slabs is untested.", "warnings": ["Nothing tests how far the two crystals would react in time, or whether this interface could be grown. Other faces, endings or oxygen contents can give very different values."], "caution": "Some of these results are doubtful; see the notes after them.", "substrate": {"formula": "YN", "space_group": "Fm-3m", "lattice_lengths_A": [4.887, 4.887, 4.887], "face": "(100)", "cells_in_the_ending": 1, "outer_planes_before_relaxing": "YN, YN at 2.4 Å", "on_the_relaxed_bare_face": "each element's outermost atom lies at a depth of 0.0 Å for Y and 0.0 Å for N", "hse06_gap_eV": 1.06, "r2scan_rvv10_gap_without_spin_orbit_coupling_eV": 0.55, "spin_orbit_coupling_included": true, "bare_ionisation_energy_eV": 3.99, "bare_electron_affinity_eV": 2.92}, "film": {"formula": "ZrSiSe", "space_group": "P4/nmm", "lattice_lengths_A": [3.61, 3.61, 8.538], "face": "(001)", "cells_in_the_ending": 1, "outer_planes_before_relaxing": "Se, Zr at 1.0 Å", "on_the_relaxed_bare_face": "each element's outermost atom lies at a depth of 0.0 Å for Se, 1.2 Å for Zr and 3.4 Å for Si", "note": "The lattice lengths are the unstrained crystal's, and the bare levels the strained film's.", "bare_work_function_eV": 4.83}, "fit": "1 cell of ZrSiSe(001) on 1 of YN(100), with [010] along [011], in 11.9 Å² and 32 atoms; the film is strained by −4.3% and −4.3% in the plane and +6.2% along its normal", "values": {"electron_barrier_eV": 0.72, "hole_barrier_eV": 0.34, "work_of_separation_J_per_m2": 0.8, "shortest_distance_across_A": 3.06, "interface_dipole_eV": 1.18}, "standard_errors": {"electron_barrier_eV": 0.2, "hole_barrier_eV": 0.2, "interface_dipole_eV": 0.2}, "definitions": {"electron_barrier_eV": "The substrate's conduction edge less the Fermi level.", "hole_barrier_eV": "The Fermi level less the substrate's valence edge.", "work_of_separation_J_per_m2": "The energy to part the interface into two relaxed slabs, with the film still strained.", "shortest_distance_across_A": "The shortest distance between an atom of the substrate and one of the film.", "interface_dipole_eV": "How far joining raises the film's levels against the substrate's, from where a common vacuum level puts them.", "standard_errors": "Rough allowances for tied endings, a field in a slab, charge in r²SCAN's bands or a semimetal's gap on the k-mesh. They aren't statistical, and leave out the method's own error."}, "search": ["the learned potential PET-MAD, with D3's dispersion, relaxed 32 placings, and has a work of separation of 1.06 J/m² for this one", "YN ends, before relaxing and in one cell of its face, in YN, YN at 2.4 Å", "ZrSiSe ends, before relaxing and in one cell of its face, in Se, Zr at 1.0 Å"], "other_endings": [], "bonding": "shortest distance across 3.06 Å (Se–Y, the film's atom first); contacts within 1.17 times their covalent radii and 0.7 Å of both atoms' shortest: Se–Y 8.4 per nm² at 3.06 Å", "structure": {"cell_A": [[3.455, 0.0, 0.0], [0.0, 3.455, 0.0], [0.0, 0.0, 56.0]], "symbols": "Y N Y N Y N Y N Y N Y N Y N Y N Y N Y N Se Zr Si Si Zr Se Se Zr Si Si Zr Se", "substrate_atoms": 20, "positions_from_the_learned_potential_A": [[1.73, 1.73, 7.61], [3.45, 3.45, 7.65], [0.0, 0.0, 9.99], [1.72, 1.73, 9.98], [1.73, 1.73, 12.45], [3.46, -0.0, 12.45], [3.46, 3.46, 14.89], [1.73, 1.73, 14.89], [1.73, 1.73, 17.33], [-0.0, 3.46, 17.33], [0.0, 0.0, 19.78], [1.73, 1.73, 19.78], [1.73, 1.73, 22.22], [3.46, -0.0, 22.22], [0.0, 0.0, 24.66], [1.73, 1.73, 24.66], [1.73, 1.73, 27.14], [3.45, 0.0, 27.11], [0.0, 3.45, 29.58], [1.72, 1.74, 29.44], [1.71, 2.01, 48.39], [3.43, 0.28, 47.17], [1.71, 0.28, 45.01], [3.44, 2.01, 45.01], [1.71, 2.01, 42.83], [3.44, 0.28, 41.68], [1.71, 2.01, 39.28], [3.44, 0.28, 38.13], [1.71, 0.28, 35.96], [3.43, 2.01, 35.96], [1.71, 2.01, 33.81], [3.43, 0.28, 32.61]], "relaxed_positions_A": [[1.73, 1.73, 7.61], [3.45, 3.45, 7.65], [0.0, 0.0, 9.99], [1.72, 1.73, 9.98], [1.73, 1.73, 12.45], [3.46, 0.0, 12.45], [3.46, 3.46, 14.89], [1.73, 1.73, 14.89], [1.73, 1.73, 17.33], [0.0, 3.46, 17.33], [0.0, 0.0, 19.78], [1.73, 1.73, 19.78], [1.73, 1.73, 22.22], [3.46, 0.0, 22.22], [0.0, 0.0, 24.66], [1.73, 1.73, 24.66], [1.73, 1.74, 27.12], [3.45, 0.01, 27.11], [0.0, 3.47, 29.54], [1.72, 1.76, 29.44], [1.71, 1.96, 48.42], [3.43, 0.23, 47.21], [1.71, 0.22, 45.04], [3.44, 1.95, 45.04], [1.71, 1.95, 42.87], [3.44, 0.22, 41.72], [1.71, 1.95, 39.32], [3.44, 0.22, 38.16], [1.71, 0.23, 35.98], [3.44, 1.95, 35.98], [1.71, 1.95, 33.8], [3.44, 0.22, 32.6]], "largest_force_eV_per_A": 0.021}, "notes_on_the_results": {"warnings": ["The Fermi level has reached r²SCAN's own valence band, whose carriers hold it back, so the barriers are less sure. The edges are read just behind the relaxed atoms.", "ZrSiSe has few states at its Fermi level, which its faces, strain or doping can therefore move, and it's calculated without spin–orbit coupling."]}, "run_times": ["structure search with the learned potential PET-MAD and D3 (32 atoms): 131 s on 16 vCPUs (AMD EPYC).", "r²SCAN+rVV10 potentials and edges of a bulk crystal in our DFT code (2 atoms): 4 s on 16 vCPUs (AMD EPYC).", "HSE06 band edges of a bulk crystal in our DFT code (2 atoms): 5 s on 16 vCPUs (AMD EPYC).", "r²SCAN+rVV10 relaxation of a slab in our DFT code, 3 runs (12 to 32 atoms): 15 to 111 s each on 16 vCPUs (AMD EPYC).", "r²SCAN+rVV10 single point of a slab in our DFT code, 3 runs (12 to 32 atoms): 31 to 226 s each on 16 vCPUs (AMD EPYC)."]}